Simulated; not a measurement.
{"material": "R-3c AlF₃(10-14) on P2₁3 RuSi(110)", "family": "junctions of semiconductors and insulators", "design": {"substrate": "RuSi", "film": "AlF3", "fit": 1}, "method": "One abrupt interface between two stoichiometric slabs in vacuum, at 0 K, with the film strained to the substrate. Indices are on the axes of each space group's standard setting. Each crystal was relaxed beforehand in r²SCAN+rVV10 in VASP. The learned potential PET-MAD ranked its faces and endings, and with D3 chose the arrangement, and but for magnetic metals and some other magnets set the film's thinning and inner displacements and each slab's far face, which DFT holds as they are. r²SCAN+rVV10 in our DFT code (PAW, 480 eV, dipole correction) relaxed up to 6 Å on each side of the interface, and the same atoms of each slab alone, for up to three pairs of endings. The values are those of the pair with the highest work of separation less the cost of its two cuts, which is the potential's less what the bare slabs gain in DFT. Band edges are those of the unstrained bulk crystals in HSE06, plus any spin–orbit shift from r²SCAN in VASP, lined up by the atoms' potentials in each slab's middle, and followed to the interface along any field there.", "check_against_measurements": {"summary": "The valence offsets were compared with published measurements on 103 pairs, whatever face was measured, and the conduction offsets on 40, many of them derived from measured gaps. They were 0.91 and 0.93 eV off (root mean square). Half of the valence offsets were within 0.38 eV, but 19 missed by over 1 eV, and the worst by 3.9 eV. Sorted afterwards, those with a face that is said to be made neutral by a partly filled plane, or with a warning of a field, did no better than predicting no change, and those with a gap of over 6 eV were about 1.2 eV off. The work and the dipole are unchecked. About a fifth of the library was added after this comparison: most of its magnets, ordered alloys and semimetals, every crystal of over 24 atoms, and those with Pr, Nd or a noble gas.", "properties": {"valence offset": {"bar": "missed, with a mean error in a change of 0.92 eV, against a bar of 0.35 and 1.76 for predicting no change", "least_change_taken_as_resolved": "0.95 eV"}, "conduction offset": {"bar": "missed, with a mean error in a change of 0.70 eV, against a bar of 0.35 and 1.42 for predicting no change", "least_change_taken_as_resolved": "0.95 eV"}}}, "known_limit": "Our DFT code often warns that a k-mesh, which is shifted off Γ, lacks the crystal's symmetry. For 107 bulk crystals with that warning, the HSE06 gaps were within 0.1 eV of VASP's. Its effect on the slabs is untested.", "warnings": ["Nothing tests how far the two crystals would react in time, or whether this interface could be grown. Other faces, endings or oxygen contents can give very different values."], "caution": "Some of these results are doubtful; see the notes after them.", "substrate": {"formula": "RuSi", "space_group": "P2_13", "lattice_lengths_A": [4.701, 4.701, 4.701], "face": "(110)", "cells_in_the_ending": 1, "outer_planes_before_relaxing": "Si, RuSi at 0.6 Å, Ru₂ at 1.4 Å, RuSi at 2.2 Å", "on_the_relaxed_bare_face": "each element's outermost atom lies at a depth of 0.0 Å for Si and 0.5 Å for Ru", "hse06_gap_eV": 0.7, "r2scan_rvv10_gap_without_spin_orbit_coupling_eV": 0.3, "spin_orbit_coupling_included": true, "bare_ionisation_energy_eV": 5.49, "bare_electron_affinity_eV": 4.8}, "film": {"formula": "AlF3", "space_group": "R-3c", "lattice_lengths_A": [4.795, 4.795, 12.48], "face": "(10-14)", "cells_in_the_ending": 1, "outer_planes_before_relaxing": "F₂, Al₂F₂ at 1.0 Å, F₂ at 2.0 Å, F₂ at 2.5 Å", "on_the_relaxed_bare_face": "each element's outermost atom lies at a depth of 0.0 Å for F and 1.3 Å for Al", "note": "The lattice lengths are the unstrained crystal's, and the bare levels the strained film's.", "hse06_gap_eV": 10.75, "r2scan_rvv10_gap_without_spin_orbit_coupling_eV": 9.22, "spin_orbit_coupling_included": false, "bare_ionisation_energy_eV": 13.83, "bare_electron_affinity_eV": 3.08}, "fit": "1 cell of AlF₃(10-14) on 1 of RuSi(110), with [1-210] along [001], in 31.3 Å² and 120 atoms; the film is strained by −2.0% and −4.0% in the plane and +0.6% along its normal", "values": {"valence_offset_eV": -7.25, "conduction_offset_eV": 2.8, "work_of_separation_J_per_m2": 0.54, "shortest_distance_across_A": 2.3, "interface_dipole_eV": 1.09, "alignment": "straddling (type I), with the lower conduction edge in RuSi and the higher valence edge in RuSi"}, "standard_errors": {}, "definitions": {"valence_offset_eV": "The film's valence edge less the substrate's.", "conduction_offset_eV": "The film's conduction edge less the substrate's.", "work_of_separation_J_per_m2": "The energy to part the interface into two relaxed slabs, with the film still strained.", "shortest_distance_across_A": "The shortest distance between an atom of the substrate and one of the film.", "interface_dipole_eV": "How far joining raises the film's levels against the substrate's, from where a common vacuum level puts them."}, "search": ["the learned potential PET-MAD, with D3's dispersion, relaxed 64 placings of 3 pairs of endings, and has a work of separation of 0.71 J/m² for this one", "RuSi ends, before relaxing and in one cell of its face, in Si, RuSi at 0.6 Å, Ru₂ at 1.4 Å, RuSi at 2.2 Å", "AlF₃ ends, before relaxing and in one cell of its face, in F₂, Al₂F₂ at 1.0 Å, F₂ at 2.0 Å, F₂ at 2.5 Å"], "other_endings": ["in the same DFT with AlF₃ ending in F, F at 0.5 Å, Al₂F₂ at 1.5 Å, F₂ at 2.5 Å (the cut goes through a plane of F₂, and leaves it partly filled, with F), which ranks 0.03 J/m² behind: valence offset −6.78 eV, conduction offset +3.27 eV, dipole +1.57 eV and work of separation 0.52 J/m², with a bare ionisation energy of 13.84 eV for AlF₃ and F–Si nearest across (its joined cell's furthest atom, of F, moved 0.55 Å; less sure, for next to no gap in the joined cell, states deep in a bare slab's gap and a rearranged bare slab)", "in the same DFT with AlF₃ ending in F₂, Al₂F₂ at 1.5 Å, F₂ at 2.5 Å, F₂ at 3.0 Å, which ranks 0.19 J/m² behind: valence offset −6.94 eV, conduction offset +3.11 eV, dipole +1.41 eV and work of separation 0.35 J/m², with a bare ionisation energy of 13.84 eV for AlF₃ and F–Ru nearest across (its joined cell's furthest atom, of F, moved 2.62 Å; less sure, for next to no gap in the joined cell, states deep in a bare slab's gap, a rearranged joined cell and a rearranged bare slab)"], "bonding": "shortest distance across 2.30 Å (F–Ru, the film's atom first); contacts within 1.17 times their covalent radii and 0.7 Å of both atoms' shortest: F–Ru 6.4 per nm² at 2.30–2.34 Å", "structure": {"cell_A": [[4.701, 0.0, 0.0], [0.0, 6.648, 0.0], [0.0, 0.0, 57.6]], "symbols": "Si Ru Si Ru Ru Ru Si Si Si Ru Si Ru Ru Ru Si Si Si Ru Si Ru Ru Ru Si Si Si Ru Si Ru Ru Ru Si Si Si Ru Si Ru Ru Ru Si Si Si Ru Si Ru Ru Ru Si Si Si Ru Si Ru Ru Ru Si Si F F Al Al F F F F F F Al Al F F F F F F Al Al F F F F F F Al Al F F F F F F Al Al F F F F F F Al Al F F F F F F Al Al F F F F F F Al Al F F F F", "substrate_atoms": 56, "positions_from_the_learned_potential_A": [[2.84, 3.23, 6.84], [0.52, 2.63, 7.36], [1.89, 0.64, 7.51], [4.22, 0.1, 8.11], [1.9, 5.0, 8.23], [2.92, 2.42, 9.05], [4.32, 4.45, 8.78], [0.44, 1.73, 9.58], [2.79, 6.61, 10.02], [0.54, 5.86, 10.62], [1.96, 3.95, 10.62], [4.15, 3.34, 11.43], [1.8, 1.66, 11.51], [2.92, 5.78, 12.28], [4.29, 1.08, 12.28], [0.41, 4.99, 12.86], [2.76, 3.32, 13.36], [0.56, 2.53, 13.94], [1.94, 0.58, 13.94], [4.14, 0.0, 14.74], [1.79, 4.99, 14.8], [2.92, 2.46, 15.6], [4.29, 4.4, 15.6], [0.41, 1.66, 16.19], [2.76, 0.0, 16.68], [0.56, 5.85, 17.27], [1.94, 3.91, 17.27], [4.14, 3.32, 18.06], [1.79, 1.66, 18.13], [2.92, 5.78, 18.93], [4.29, 1.08, 18.93], [0.41, 4.99, 19.51], [2.76, 3.32, 20.01], [0.56, 2.53, 20.59], [1.94, 0.58, 20.59], [4.14, 0.0, 21.39], [1.79, 4.99, 21.45], [2.92, 2.46, 22.25], [4.29, 4.4, 22.25], [0.41, 1.66, 22.84], [2.76, 0.0, 23.33], [0.56, 5.85, 23.91], [1.94, 3.91, 23.91], [4.15, 3.32, 24.7], [1.8, 1.66, 24.77], [2.9, 5.75, 25.57], [4.3, 1.04, 25.57], [0.49, 5.04, 26.15], [2.78, 3.28, 26.64], [0.57, 2.59, 27.18], [2.01, 0.61, 27.37], [4.27, 0.04, 27.89], [1.89, 4.97, 28.11], [2.94, 2.4, 28.89], [4.25, 4.39, 28.52], [0.53, 1.64, 29.34], [0.29, 0.49, 50.76], [3.04, 3.81, 50.74], [3.94, 4.18, 49.4], [4.12, 0.86, 49.41], [4.67, 2.55, 49.38], [3.4, 5.87, 49.38], [2.61, 1.38, 48.54], [0.75, 4.7, 48.54], [3.07, 3.87, 47.89], [0.29, 0.55, 47.9], [1.71, 1.1, 46.97], [1.64, 4.42, 46.97], [2.3, 6.07, 46.95], [1.06, 2.75, 46.95], [0.22, 4.92, 46.01], [3.14, 1.59, 46.0], [0.79, 0.8, 45.43], [2.57, 4.13, 45.42], [4.03, 4.62, 44.46], [4.03, 1.29, 44.46], [4.63, 2.96, 44.46], [3.43, 6.28, 44.46], [2.6, 1.76, 43.46], [0.75, 5.09, 43.46], [3.1, 4.29, 42.95], [0.25, 0.97, 42.95], [1.68, 1.43, 41.95], [1.68, 4.75, 41.95], [2.27, 6.42, 41.95], [1.08, 3.09, 41.95], [0.25, 5.22, 40.95], [3.1, 1.9, 40.96], [0.75, 1.1, 40.44], [2.6, 4.43, 40.44], [4.03, 4.89, 39.44], [4.03, 1.57, 39.44], [4.63, 3.23, 39.44], [3.43, 6.55, 39.44], [2.6, 2.03, 38.44], [0.75, 5.36, 38.45], [3.1, 4.56, 37.93], [0.25, 1.24, 37.93], [1.68, 1.7, 36.93], [1.68, 5.03, 36.94], [2.27, 0.04, 36.94], [1.08, 3.36, 36.94], [0.24, 5.53, 35.95], [3.12, 2.19, 35.96], [0.76, 1.4, 35.38], [2.58, 4.73, 35.37], [4.03, 5.23, 34.46], [4.02, 1.9, 34.44], [4.64, 3.57, 34.42], [3.41, 0.23, 34.4], [2.54, 2.41, 33.52], [0.74, 5.76, 33.41], [3.18, 4.92, 32.85], [0.2, 1.61, 32.85], [1.67, 2.15, 31.95], [1.74, 5.38, 32.01], [2.23, 0.45, 31.93], [0.94, 3.79, 31.97], [1.78, 5.37, 30.32], [3.04, 2.79, 31.11]], "relaxed_positions_A": [[2.84, 3.23, 6.84], [0.52, 2.63, 7.36], [1.89, 0.64, 7.51], [4.22, 0.1, 8.11], [1.9, 5.0, 8.23], [2.92, 2.42, 9.05], [4.32, 4.45, 8.78], [0.44, 1.73, 9.58], [2.79, 6.61, 10.02], [0.54, 5.86, 10.62], [1.96, 3.95, 10.62], [4.15, 3.34, 11.43], [1.8, 1.66, 11.51], [2.92, 5.78, 12.28], [4.29, 1.08, 12.28], [0.41, 4.99, 12.86], [2.76, 3.32, 13.36], [0.56, 2.53, 13.94], [1.94, 0.58, 13.94], [4.14, 0.0, 14.74], [1.79, 4.99, 14.8], [2.92, 2.46, 15.6], [4.29, 4.4, 15.6], [0.41, 1.66, 16.19], [2.76, 0.0, 16.68], [0.56, 5.85, 17.27], [1.94, 3.91, 17.27], [4.14, 3.32, 18.06], [1.79, 1.66, 18.13], [2.92, 5.78, 18.93], [4.29, 1.08, 18.93], [0.41, 4.99, 19.51], [2.76, 3.32, 20.01], [0.56, 2.53, 20.59], [1.94, 0.58, 20.59], [4.14, 0.0, 21.39], [1.79, 4.99, 21.45], [2.92, 2.46, 22.25], [4.29, 4.4, 22.25], [0.41, 1.66, 22.84], [2.76, 0.0, 23.33], [0.56, 5.85, 23.91], [1.94, 3.91, 23.91], [4.14, 3.33, 24.7], [1.8, 1.66, 24.76], [2.91, 5.78, 25.56], [4.33, 1.04, 25.57], [0.46, 5.01, 26.17], [2.79, 3.25, 26.65], [0.58, 2.55, 27.17], [2.0, 0.57, 27.39], [4.27, -0.02, 27.9], [1.9, 4.93, 28.09], [2.94, 2.37, 28.86], [4.28, 4.37, 28.6], [0.54, 1.59, 29.38], [0.24, 0.5, 50.78], [2.98, 3.82, 50.76], [3.88, 4.19, 49.42], [4.06, 0.87, 49.43], [4.61, 2.56, 49.4], [3.34, 5.89, 49.39], [2.55, 1.39, 48.56], [0.69, 4.71, 48.56], [3.01, 3.89, 47.91], [0.23, 0.56, 47.91], [1.66, 1.11, 46.99], [1.59, 4.44, 46.98], [2.24, 6.08, 46.97], [1.0, 2.76, 46.97], [0.16, 4.93, 46.02], [3.08, 1.61, 46.02], [0.73, 0.82, 45.44], [2.51, 4.14, 45.44], [3.97, 4.63, 44.48], [3.97, 1.31, 44.48], [4.57, 2.97, 44.48], [3.38, 6.29, 44.48], [2.55, 1.77, 43.48], [0.69, 5.1, 43.48], [3.05, 4.3, 42.97], [0.2, 0.98, 42.96], [1.62, 1.44, 41.97], [1.62, 4.77, 41.97], [2.22, 6.43, 41.97], [1.03, 3.1, 41.97], [0.2, 5.23, 40.97], [3.04, 1.91, 40.97], [0.7, 1.11, 40.46], [2.55, 4.44, 40.45], [3.97, 4.9, 39.46], [3.97, 1.58, 39.46], [4.57, 3.24, 39.46], [3.38, 6.56, 39.46], [2.55, 2.04, 38.46], [0.69, 5.37, 38.47], [3.05, 4.58, 37.95], [0.2, 1.25, 37.95], [1.62, 1.72, 36.95], [1.62, 5.04, 36.95], [2.22, 0.06, 36.95], [1.03, 3.38, 36.95], [0.19, 5.54, 35.98], [3.06, 2.21, 35.99], [0.68, 1.42, 35.43], [2.53, 4.75, 35.42], [3.98, 5.24, 34.47], [3.94, 1.92, 34.43], [4.57, 3.58, 34.47], [3.36, 0.24, 34.45], [2.45, 2.41, 33.55], [0.69, 5.77, 33.45], [3.12, 4.93, 32.9], [0.12, 1.63, 32.88], [1.58, 2.16, 31.93], [1.69, 5.38, 32.03], [2.15, 0.45, 31.99], [0.86, 3.81, 32.03], [1.84, 5.33, 30.36], [2.97, 2.81, 31.15]], "largest_force_eV_per_A": 0.056}, "notes_on_the_results": {"warnings": ["Alone, the slab of RuSi has states deep in its gap, as a face that isn't fully reconstructed does. Its bare levels, the dipole and the work may therefore be far from a real surface's, and so may the line-up where the crystals hardly bond.", "The joined cell has next to no gap in r²SCAN, so the offsets depend on how the states there are filled.", "The joined cell has rearranged, moving an atom of F in AlF₃ by 1.8 Å, and another search could end elsewhere."]}, "run_times": ["structure search with the learned potential PET-MAD and D3 (120 atoms): 849 s on 16 vCPUs (AMD EPYC).", "r²SCAN+rVV10 potentials and edges of a bulk crystal in our DFT code, 2 runs (8 atoms): 6 to 9 s each on 16 vCPUs (AMD EPYC).", "HSE06 band edges of a bulk crystal in our DFT code, 2 runs (8 atoms): 9 to 10 s each on 16 vCPUs (AMD EPYC, Intel Xeon).", "r²SCAN+rVV10 relaxation of a slab in our DFT code, 8 runs (56 to 120 atoms): 72 to 1,935 s each on 16 vCPUs (AMD EPYC, Intel Xeon).", "r²SCAN+rVV10 single point of a slab in our DFT code, 7 runs (56 to 120 atoms): 32 to 168 s each on 16 vCPUs (AMD EPYC)."]}